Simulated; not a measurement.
{"material": "I4/mmm TiAl₃(101) on I-42d ZnSnSb₂(110)", "family": "metals on semiconductors and insulators", "design": {"substrate": "ZnSnSb2", "film": "TiAl3", "fit": 1}, "method": "One abrupt interface between two stoichiometric slabs in vacuum, at 0 K, with the film strained to the substrate. Indices are on the axes of each space group's standard setting. Each crystal was relaxed beforehand in r²SCAN+rVV10 in VASP. The learned potential PET-MAD ranked its faces and endings, and with D3 chose the arrangement, and but for magnetic metals and some other magnets set the film's thinning and inner displacements and each slab's far face, which DFT holds as they are. r²SCAN+rVV10 in our DFT code (PAW, 480 eV, dipole correction) relaxed up to 6 Å on each side of the interface, and the same atoms of each slab alone, for up to three pairs of endings. The values are those of the pair with the highest work of separation less the cost of its two cuts, which is the potential's less what the bare slabs gain in DFT. Band edges are those of the unstrained bulk crystals in HSE06, plus any spin–orbit shift from r²SCAN in VASP, lined up by the atoms' potentials in each slab's middle, and followed to the interface along any field there.", "check_against_measurements": {"summary": "The barriers were compared with published measurements on 249 pairs, whatever face was measured and with a pair's two barriers related by its measured gap, and were 0.45 eV off for electrons and 0.53 for holes (root mean square), with the largest misses on wide gaps. Their differences between two substrates under one metal beat predicting none, though for electrons only narrowly without the gaps of over 5 eV, but those between two metals on one substrate didn't: they were 0.44 eV off against 0.38, though 70% of those measured at 0.2 eV or more had the right sign. The works were compared with those of 62 pairs, mostly from liquid drops on ceramics or glass and then raised by 28% (the median by which the solid metals' calculated surface energies exceed their liquids' measured surface tensions), and were 0.76 J/m² too high on average, most of all on nitrides, SiC and diamond, and their differences were worse than predicting none (1.04 against 0.54 J/m²). The dipole is unchecked. Where two metals' barriers were calculated to differ by 0.65 eV or more, the measured difference was typically a third of that, so a ranking of metals is the calculation's, and may not hold in real contacts. The 25 electron barriers that were calculated at 0.6 eV or less, with 1.5 eV or more for holes, were 0.5 eV too low on average. About a fifth of the library was added after this comparison: most of its magnets, ordered alloys and semimetals, every crystal of over 24 atoms, and those with Pr, Nd or a noble gas. Eleven electron barriers with those metals, seven of them Cr's, were then 0.77 eV off, or 0.43 without Cr on BN, which was 2.2 eV too low. Three more were stopped unfinished.", "properties": {"electron barrier": {"bar": "missed, with an error in a change of substrate of 0.63 eV, against a bar of 0.40 and 1.31 for predicting no change", "least_change_taken_as_resolved": "0.65 eV"}, "hole barrier": {"bar": "missed, with an error in a change of substrate of 0.80 eV, against a bar of 0.40 and 1.71 for predicting no change", "least_change_taken_as_resolved": "0.8 eV"}}, "failed": {"a barrier's change between two metals on one substrate": "an error of 0.44 eV, against a bar of 0.40 and 0.38 for predicting no change", "work of separation": "an error in a change of 1.04 J/m², against a bar of 0.45 and 0.54 for predicting no change"}}, "known_limit": "Against measurements of liquid metals on crystals with a gap, this method's works of separation did worse than predicting no change. They are those of ideal, clean faces, and can be many times the measured ones, above all on diamond, SiC and nitrides. Our DFT code often warns that a k-mesh, which is shifted off Γ, lacks the crystal's symmetry. For 107 bulk crystals with that warning, the HSE06 gaps were within 0.1 eV of VASP's. Its effect on the slabs is untested.", "warnings": ["Nothing tests how far the two crystals would react in time, or whether this interface could be grown. Other faces, endings or oxygen contents can give very different values."], "caution": "Some of these results are doubtful; see the notes after them.", "substrate": {"formula": "ZnSnSb2", "space_group": "I-42d", "lattice_lengths_A": [6.287, 6.287, 12.616], "face": "(110)", "cells_in_the_ending": 1, "outer_planes_before_relaxing": "ZnSnSb₂, ZnSnSb₂ at 2.3 Å", "on_the_relaxed_bare_face": "each element's outermost atom lies at a depth of 0.0 Å for Sb, 0.8 Å for Sn and 0.8 Å for Zn", "hse06_gap_eV": 0.36, "r2scan_rvv10_gap_without_spin_orbit_coupling_eV": 0.23, "spin_orbit_coupling_included": true, "bare_ionisation_energy_eV": 4.6, "bare_electron_affinity_eV": 4.24}, "film": {"formula": "TiAl3", "space_group": "I4/mmm", "lattice_lengths_A": [3.816, 3.816, 8.548], "face": "(101)", "cells_in_the_ending": 1, "outer_planes_before_relaxing": "Al, Ti at 0.9 Å, Al at 1.7 Å, Al at 2.6 Å", "on_the_relaxed_bare_face": "each element's outermost atom lies at a depth of 0.0 Å for Al and 0.7 Å for Ti", "note": "The lattice lengths are the unstrained crystal's, and the bare levels the strained film's.", "bare_work_function_eV": 4.42}, "fit": "6 cells of TiAl₃(101) on 2 of ZnSnSb₂(110), with [010] along [1-11], in 112.2 Å² and 176 atoms; the film is strained by +4.8% and −0.1% in the plane and −0.9% along its normal", "values": {"electron_barrier_eV": 0.22, "hole_barrier_eV": 0.14, "work_of_separation_J_per_m2": 2.08, "shortest_distance_across_A": 2.59, "interface_dipole_eV": -0.04}, "standard_errors": {"electron_barrier_eV": 0.2, "hole_barrier_eV": 0.2, "interface_dipole_eV": 0.2}, "definitions": {"electron_barrier_eV": "The substrate's conduction edge less the Fermi level.", "hole_barrier_eV": "The Fermi level less the substrate's valence edge.", "work_of_separation_J_per_m2": "The energy to part the interface into two relaxed slabs, with the film still strained.", "shortest_distance_across_A": "The shortest distance between an atom of the substrate and one of the film.", "interface_dipole_eV": "How far joining raises the film's levels against the substrate's, from where a common vacuum level puts them.", "standard_errors": "Rough allowances for tied endings, a field in a slab, charge in r²SCAN's bands or a semimetal's gap on the k-mesh. They aren't statistical, and leave out the method's own error."}, "search": ["the learned potential PET-MAD, with D3's dispersion, relaxed 32 placings of 2 pairs of endings, and has a work of separation of 1.98 J/m² for this one", "ZnSnSb₂ ends, before relaxing and in one cell of its face, in ZnSnSb₂, ZnSnSb₂ at 2.3 Å", "TiAl₃ ends, before relaxing and in one cell of its face, in Al, Ti at 0.9 Å, Al at 1.7 Å, Al at 2.6 Å"], "other_endings": ["in the same DFT with TiAl₃ ending in Al, Al at 0.9 Å, Ti at 1.7 Å, Al at 2.6 Å, which ranks 0.71 J/m² behind: electron barrier 0.25 eV, hole barrier 0.11 eV, dipole −0.34 eV and work of separation 1.38 J/m², with a bare work function of 4.16 eV for TiAl₃ and Al–Zn nearest across (its joined cell's furthest atom, of Sn, moved 1.46 Å; less sure, for a rearranged joined cell and the start of a reaction or of mixing)"], "bonding": "shortest distance across 2.59 Å (Ti–Zn, the film's atom first); contacts within 1.17 times their covalent radii and 0.7 Å of both atoms' shortest: Ti–Zn 2.7 per nm² at 2.59–2.75 Å, Al–Zn 3.6 per nm² at 2.65–2.76 Å, Al–Sb 5.3 per nm² at 2.68–2.99 Å, Ti–Sb 6.2 per nm² at 2.70–2.99 Å, Al–Sn 3.6 per nm² at 2.81–2.98 Å, Ti–Sn 3.6 per nm² at 2.84–2.89 Å", "structure": {"cell_A": [[7.717, 0.0, 0.0], [2.527, 14.536, 0.0], [0.0, 0.0, 48.0]], "symbols": "Sb Zn Sn Sb Sb Zn Sn Sb Sb Zn Sn Sb Sb Zn Sn Sb Sb Zn Sn Sb Sb Zn Sn Sb Sb Zn Sn Sb Sb Zn Sn Sb Sb Zn Sn Sb Sb Zn Sn Sb Sb Zn Sn Sb Sb Zn Sn Sb Sb Zn Sn Sb Sb Zn Sn Sb Sb Zn Sn Sb Sb Zn Sn Sb Sb Zn Sn Sb Sb Zn Sn Sb Sb Zn Sn Sb Sb Zn Sn Sb Al Al Ti Al Al Al Ti Al Al Al Ti Al Al Al Ti Al Al Al Ti Al Al Al Ti Al Al Al Ti Al Al Al Ti Al Al Al Ti Al Al Al Ti Al Al Al Ti Al Al Al Ti Al Al Al Ti Al Al Al Ti Al Al Al Ti Al Al Al Ti Al Al Al Ti Al Al Al Ti Al Al Al Ti Al Al Al Ti Al Al Al Ti Al Al Al Ti Al Al Al Ti Al Al Al Ti Al", "substrate_atoms": 80, "positions_from_the_learned_potential_A": [[3.66, 2.76, 6.78], [8.55, 7.48, 7.54], [6.1, 3.93, 7.53], [6.26, 6.55, 6.74], [2.65, 6.46, 9.13], [2.61, 14.47, 9.09], [2.55, 3.64, 9.22], [7.66, 2.57, 9.39], [6.33, 6.27, 11.32], [6.42, 3.63, 11.45], [3.86, 0.0, 11.45], [3.92, 2.82, 11.57], [7.78, 2.82, 13.56], [2.56, 3.63, 13.68], [0.0, 0.0, 13.68], [2.48, 6.26, 13.8], [3.78, 2.63, 15.78], [8.98, 7.27, 15.9], [6.42, 3.63, 15.9], [6.48, 6.46, 16.02], [2.62, 6.46, 18.0], [0.0, 0.0, 18.12], [2.56, 3.63, 18.12], [7.64, 2.63, 18.24], [6.34, 6.26, 20.23], [6.42, 3.63, 20.35], [3.86, 0.0, 20.35], [3.92, 2.82, 20.46], [7.75, 2.74, 22.43], [2.52, 3.54, 22.56], [2.53, 14.46, 22.64], [2.61, 6.18, 22.54], [3.59, 2.7, 24.77], [3.78, 0.07, 24.87], [6.24, 3.61, 24.65], [6.74, 6.39, 24.54], [2.92, 6.84, 26.64], [3.04, 13.96, 27.66], [2.84, 3.93, 27.32], [6.69, 3.67, 27.43], [8.79, 10.03, 6.78], [3.43, 0.21, 7.54], [3.5, 11.2, 7.53], [3.66, 13.82, 6.74], [7.77, 13.73, 9.13], [5.21, 7.2, 9.09], [7.67, 10.91, 9.22], [5.06, 9.84, 9.39], [3.74, 13.54, 11.32], [3.82, 10.9, 11.45], [1.26, 7.27, 11.45], [9.04, 10.09, 11.57], [5.18, 10.09, 13.56], [7.68, 10.9, 13.68], [5.12, 7.27, 13.68], [7.61, 13.53, 13.8], [8.9, 9.9, 15.78], [6.39, 14.54, 15.9], [3.82, 10.9, 15.9], [3.88, 13.72, 16.02], [7.74, 13.72, 18.0], [5.12, 7.27, 18.12], [7.68, 10.9, 18.12], [5.05, 9.9, 18.24], [3.75, 13.53, 20.23], [3.82, 10.9, 20.35], [8.98, 7.27, 20.35], [9.04, 10.09, 20.46], [5.17, 10.16, 22.46], [7.65, 10.99, 22.54], [5.14, 7.36, 22.48], [7.56, 13.59, 22.76], [8.88, 9.99, 24.68], [1.47, 7.43, 24.45], [3.85, 10.85, 24.87], [3.83, 13.7, 25.08], [6.96, 13.73, 27.35], [6.56, 7.15, 26.95], [8.68, 9.48, 27.5], [4.83, 9.55, 27.38], [0.81, 2.31, 41.26], [6.56, 0.61, 40.54], [3.19, 13.21, 39.72], [0.77, 1.47, 38.78], [9.01, 13.99, 37.96], [6.6, 2.29, 37.1], [0.72, 0.26, 36.25], [0.82, 3.09, 35.38], [6.54, 1.07, 34.52], [3.19, 13.58, 33.7], [0.78, 1.85, 32.82], [9.0, 14.37, 31.96], [6.61, 2.64, 31.1], [0.72, 0.61, 30.21], [5.07, 13.11, 29.4], [6.43, 1.24, 28.55], [8.93, 12.0, 41.26], [6.96, 10.3, 40.54], [8.78, 8.37, 39.72], [8.89, 11.16, 38.78], [6.88, 9.14, 37.96], [7.0, 11.98, 37.1], [8.83, 9.95, 36.25], [8.94, 12.78, 35.38], [6.93, 10.76, 34.52], [8.77, 8.72, 33.67], [8.88, 11.54, 32.82], [6.85, 9.5, 31.93], [6.97, 12.37, 31.14], [8.84, 10.35, 30.29], [2.96, 8.3, 29.23], [6.84, 11.2, 28.63], [4.67, 2.31, 41.26], [2.7, 0.61, 40.54], [7.05, 13.21, 39.72], [4.63, 1.47, 38.78], [5.15, 13.99, 37.96], [2.74, 2.29, 37.1], [4.57, 0.26, 36.25], [4.68, 3.09, 35.38], [2.68, 1.07, 34.52], [7.05, 13.59, 33.69], [4.64, 1.86, 32.84], [5.11, 14.37, 31.96], [2.74, 2.65, 31.13], [4.59, 0.62, 30.31], [8.89, 13.11, 29.37], [2.72, 1.3, 28.59], [6.8, 7.15, 41.26], [4.83, 5.45, 40.54], [6.65, 3.52, 39.72], [6.76, 6.32, 38.78], [4.75, 4.3, 37.96], [4.87, 7.14, 37.1], [6.7, 5.11, 36.25], [6.81, 7.93, 35.38], [4.81, 5.91, 34.52], [6.65, 3.89, 33.68], [6.76, 6.71, 32.78], [4.74, 4.68, 31.94], [4.83, 7.5, 31.04], [6.73, 5.42, 30.25], [0.88, 3.38, 29.35], [4.77, 6.11, 28.56], [5.07, 12.0, 41.26], [3.1, 10.3, 40.54], [4.92, 8.37, 39.72], [5.03, 11.16, 38.78], [3.02, 9.14, 37.96], [3.14, 11.98, 37.1], [4.97, 9.95, 36.25], [5.08, 12.78, 35.38], [3.08, 10.76, 34.52], [4.92, 8.72, 33.67], [5.02, 11.55, 32.83], [2.99, 9.5, 31.95], [3.11, 12.38, 31.15], [4.94, 10.34, 30.3], [6.74, 8.26, 29.26], [3.02, 11.27, 28.6], [2.94, 7.15, 41.26], [0.97, 5.45, 40.54], [2.79, 3.52, 39.72], [2.9, 6.32, 38.78], [0.89, 4.3, 37.96], [8.73, 7.14, 37.1], [2.84, 5.11, 36.25], [2.95, 7.93, 35.38], [8.66, 5.91, 34.52], [2.8, 3.89, 33.69], [2.89, 6.7, 32.8], [0.88, 4.67, 31.96], [8.72, 7.5, 31.02], [2.82, 5.43, 30.24], [4.7, 3.37, 29.39], [8.64, 6.24, 28.49]], "relaxed_positions_A": [[3.66, 2.76, 6.78], [8.55, 7.48, 7.54], [6.1, 3.93, 7.53], [6.26, 6.55, 6.74], [2.65, 6.46, 9.13], [2.61, 14.47, 9.09], [2.55, 3.64, 9.22], [7.66, 2.57, 9.39], [6.33, 6.27, 11.32], [6.42, 3.63, 11.45], [3.86, 0.0, 11.45], [3.92, 2.82, 11.57], [7.78, 2.82, 13.56], [2.56, 3.63, 13.68], [0.0, 0.0, 13.68], [2.48, 6.26, 13.8], [3.78, 2.63, 15.78], [8.98, 7.27, 15.9], [6.42, 3.63, 15.9], [6.48, 6.46, 16.02], [2.62, 6.46, 18.0], [0.0, 0.0, 18.12], [2.56, 3.63, 18.12], [7.64, 2.63, 18.24], [6.34, 6.26, 20.23], [6.42, 3.63, 20.35], [3.86, 0.0, 20.35], [3.92, 2.82, 20.46], [7.76, 2.72, 22.42], [2.53, 3.54, 22.56], [2.55, 14.45, 22.63], [2.6, 6.18, 22.55], [3.56, 2.69, 24.79], [3.79, 0.04, 24.89], [6.23, 3.57, 24.62], [6.76, 6.34, 24.5], [2.96, 6.87, 26.63], [3.1, 14.05, 27.7], [2.86, 3.91, 27.31], [6.71, 3.65, 27.4], [8.79, 10.03, 6.78], [3.43, 0.21, 7.54], [3.5, 11.2, 7.53], [3.66, 13.82, 6.74], [7.77, 13.73, 9.13], [5.21, 7.2, 9.09], [7.67, 10.91, 9.22], [5.06, 9.84, 9.39], [3.74, 13.54, 11.32], [3.82, 10.9, 11.45], [1.26, 7.27, 11.45], [9.04, 10.09, 11.57], [5.18, 10.09, 13.56], [7.68, 10.9, 13.68], [5.12, 7.27, 13.68], [7.61, 13.53, 13.8], [8.9, 9.9, 15.78], [6.39, 14.54, 15.9], [3.82, 10.9, 15.9], [3.88, 13.72, 16.02], [7.74, 13.72, 18.0], [5.12, 7.27, 18.12], [7.68, 10.9, 18.12], [5.05, 9.9, 18.24], [3.75, 13.53, 20.23], [3.82, 10.9, 20.35], [8.98, 7.27, 20.35], [9.04, 10.09, 20.46], [5.17, 10.16, 22.47], [7.64, 11.0, 22.51], [5.14, 7.35, 22.48], [7.57, 13.6, 22.76], [8.87, 10.01, 24.7], [1.47, 7.45, 24.44], [3.84, 10.86, 24.88], [3.81, 13.73, 25.1], [7.01, 13.67, 27.35], [6.57, 7.15, 26.91], [8.69, 9.44, 27.5], [4.79, 9.41, 27.33], [0.81, 2.29, 41.3], [6.56, 0.58, 40.57], [3.19, 13.19, 39.75], [0.77, 1.45, 38.81], [9.0, 13.96, 37.99], [6.6, 2.27, 37.14], [0.71, 0.24, 36.29], [0.82, 3.07, 35.41], [6.53, 1.04, 34.56], [3.19, 13.56, 33.72], [0.77, 1.85, 32.84], [8.99, 14.37, 31.99], [6.6, 2.65, 31.11], [0.71, 0.62, 30.23], [5.08, 13.15, 29.39], [6.39, 1.25, 28.55], [8.93, 11.98, 41.3], [6.96, 10.28, 40.57], [8.78, 8.35, 39.75], [8.89, 11.14, 38.81], [6.88, 9.12, 37.99], [7.0, 11.96, 37.14], [8.83, 9.93, 36.29], [8.94, 12.76, 35.41], [6.93, 10.73, 34.56], [8.77, 8.71, 33.68], [8.88, 11.54, 32.84], [6.85, 9.53, 31.95], [6.97, 12.38, 31.14], [8.84, 10.37, 30.28], [2.95, 8.33, 29.24], [6.81, 11.2, 28.61], [4.67, 2.29, 41.3], [2.7, 0.58, 40.57], [7.05, 13.19, 39.75], [4.63, 1.45, 38.81], [5.15, 13.96, 37.99], [2.74, 2.27, 37.14], [4.57, 0.24, 36.29], [4.68, 3.07, 35.41], [2.68, 1.04, 34.56], [7.05, 13.57, 33.72], [4.63, 1.86, 32.86], [5.12, 14.38, 31.99], [2.75, 2.69, 31.14], [4.57, 0.64, 30.33], [8.9, 13.13, 29.38], [2.71, 1.33, 28.61], [6.8, 7.13, 41.3], [4.83, 5.43, 40.57], [6.65, 3.5, 39.75], [6.76, 6.29, 38.81], [4.75, 4.27, 37.99], [4.87, 7.12, 37.14], [6.7, 5.08, 36.29], [6.81, 7.91, 35.41], [4.8, 5.89, 34.56], [6.65, 3.87, 33.7], [6.76, 6.71, 32.8], [4.74, 4.69, 31.96], [4.83, 7.53, 31.06], [6.73, 5.44, 30.26], [0.87, 3.42, 29.34], [4.78, 6.14, 28.58], [5.07, 11.98, 41.3], [3.1, 10.28, 40.57], [4.92, 8.35, 39.75], [5.03, 11.14, 38.81], [3.02, 9.12, 37.99], [3.14, 11.96, 37.14], [4.97, 9.93, 36.29], [5.08, 12.76, 35.41], [3.07, 10.73, 34.56], [4.92, 8.71, 33.68], [5.02, 11.55, 32.85], [2.99, 9.51, 31.96], [3.12, 12.42, 31.15], [4.92, 10.36, 30.29], [6.72, 8.3, 29.22], [3.04, 11.27, 28.62], [2.94, 7.13, 41.3], [0.97, 5.43, 40.57], [2.79, 3.5, 39.75], [2.9, 6.29, 38.81], [0.89, 4.27, 37.99], [8.73, 7.12, 37.14], [2.84, 5.08, 36.29], [2.95, 7.91, 35.41], [8.66, 5.89, 34.56], [2.8, 3.88, 33.71], [2.89, 6.7, 32.81], [0.88, 4.67, 31.98], [8.71, 7.55, 31.03], [2.82, 5.46, 30.24], [4.72, 3.39, 29.39], [8.63, 6.28, 28.48]], "largest_force_eV_per_A": 0.039}, "notes_on_the_results": {"warnings": ["r²SCAN all but closes ZnSnSb₂'s gap, so its edges are less sure.", "The Fermi level has reached r²SCAN's own conduction band, whose carriers hold it back, so the barriers are less sure. The edges are read just behind the relaxed atoms.", "The joined cell has rearranged, moving an atom of Sn in ZnSnSb₂ by 1.8 Å, and another search could end elsewhere.", "The crystals have begun to react or mix, and the values include that. These atoms have lost at least half of their shortest bonds to their own crystal, and are bonded to the other: 1 Zn of ZnSnSb₂ (from Sb to Al) and 2 Sb of ZnSnSb₂ (from Sn to Al)."]}, "run_times": ["structure search with the learned potential PET-MAD and D3 (176 atoms): 635 s on 16 vCPUs (AMD EPYC).", "r²SCAN+rVV10 potentials and edges of a bulk crystal in our DFT code (8 atoms): 10 s on 16 vCPUs (AMD EPYC).", "HSE06 band edges of a bulk crystal in our DFT code (8 atoms): 34 s on 16 vCPUs (Intel Xeon).", "r²SCAN+rVV10 relaxation of a slab in our DFT code, 5 runs (80 to 176 atoms): 60 to 580 s each on 16 vCPUs (AMD EPYC, Intel Xeon).", "r²SCAN+rVV10 single point of a slab in our DFT code, 5 runs (80 to 176 atoms): 41 to 438 s each on 16 vCPUs (AMD EPYC, Intel Xeon)."]}